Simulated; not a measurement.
{"material": "Fm-3m LiI(100) on P2₁/m ZrSe₃(001)", "family": "junctions of semiconductors and insulators", "design": {"substrate": "ZrSe3", "film": "LiI", "fit": 1}, "method": "One abrupt interface between two stoichiometric slabs in vacuum, at 0 K, with the film strained to the substrate. Indices are on the axes of each space group's standard setting. Each crystal was relaxed beforehand in r²SCAN+rVV10 in VASP. The learned potential PET-MAD ranked its faces and endings, and with D3 chose the arrangement, and but for magnetic metals and some other magnets set the film's thinning and inner displacements and each slab's far face, which DFT holds as they are. r²SCAN+rVV10 in our DFT code (PAW, 480 eV, dipole correction) relaxed up to 6 Å on each side of the interface, and the same atoms of each slab alone, for up to three pairs of endings. The values are those of the pair with the highest work of separation less the cost of its two cuts, which is the potential's less what the bare slabs gain in DFT. Band edges are those of the unstrained bulk crystals in HSE06, plus any spin–orbit shift from r²SCAN in VASP, lined up by the atoms' potentials in each slab's middle, and followed to the interface along any field there.", "check_against_measurements": {"summary": "The valence offsets were compared with published measurements on 103 pairs, whatever face was measured, and the conduction offsets on 40, many of them derived from measured gaps. They were 0.91 and 0.93 eV off (root mean square). Half of the valence offsets were within 0.38 eV, but 19 missed by over 1 eV, and the worst by 3.9 eV. Sorted afterwards, those with a face that is said to be made neutral by a partly filled plane, or with a warning of a field, did no better than predicting no change, and those with a gap of over 6 eV were about 1.2 eV off. The work and the dipole are unchecked. About a fifth of the library was added after this comparison: most of its magnets, ordered alloys and semimetals, every crystal of over 24 atoms, and those with Pr, Nd or a noble gas.", "properties": {"valence offset": {"bar": "missed, with a mean error in a change of 0.92 eV, against a bar of 0.35 and 1.76 for predicting no change", "least_change_taken_as_resolved": "0.95 eV"}, "conduction offset": {"bar": "missed, with a mean error in a change of 0.70 eV, against a bar of 0.35 and 1.42 for predicting no change", "least_change_taken_as_resolved": "0.95 eV"}}}, "known_limit": "Our DFT code often warns that a k-mesh, which is shifted off Γ, lacks the crystal's symmetry. For 107 bulk crystals with that warning, the HSE06 gaps were within 0.1 eV of VASP's. Its effect on the slabs is untested.", "warnings": ["Nothing tests how far the two crystals would react in time, or whether this interface could be grown. Other faces, endings or oxygen contents can give very different values."], "substrate": {"formula": "ZrSe3", "space_group": "P2_1/m", "lattice_lengths_A": [5.418, 3.761, 9.544], "face": "(001)", "cells_in_the_ending": 1, "outer_planes_before_relaxing": "Se₂, Zr at 1.7 Å, Se at 2.6 Å", "on_the_relaxed_bare_face": "each element's outermost atom lies at a depth of 0.0 Å for Se and 1.6 Å for Zr", "hse06_gap_eV": 0.95, "r2scan_rvv10_gap_without_spin_orbit_coupling_eV": 0.56, "spin_orbit_coupling_included": true, "bare_ionisation_energy_eV": 5.7, "bare_electron_affinity_eV": 4.75}, "film": {"formula": "LiI", "space_group": "Fm-3m", "lattice_lengths_A": [5.97, 5.97, 5.97], "face": "(100)", "cells_in_the_ending": 1, "outer_planes_before_relaxing": "LiI, LiI at 3.0 Å", "on_the_relaxed_bare_face": "each element's outermost atom lies at a depth of 0.0 Å for I and 0.3 Å for Li", "note": "The lattice lengths are the unstrained crystal's, and the bare levels the strained film's.", "hse06_gap_eV": 4.96, "r2scan_rvv10_gap_without_spin_orbit_coupling_eV": 4.96, "spin_orbit_coupling_included": true, "bare_ionisation_energy_eV": 6.13, "bare_electron_affinity_eV": 1.17}, "fit": "6 cells of LiI(100) on 5 of ZrSe₃(001), with [01-3] along [120], in 101.9 Å² and 204 atoms; the film is strained by −0.4% and −4.3% in the plane and +1.9% along its normal", "values": {"valence_offset_eV": -0.48, "conduction_offset_eV": 3.53, "work_of_separation_J_per_m2": 0.22, "shortest_distance_across_A": 3.73, "interface_dipole_eV": -0.05, "alignment": "straddling (type I), with the lower conduction edge in ZrSe₃ and the higher valence edge in ZrSe₃"}, "standard_errors": {}, "definitions": {"valence_offset_eV": "The film's valence edge less the substrate's.", "conduction_offset_eV": "The film's conduction edge less the substrate's.", "work_of_separation_J_per_m2": "The energy to part the interface into two relaxed slabs, with the film still strained.", "shortest_distance_across_A": "The shortest distance between an atom of the substrate and one of the film.", "interface_dipole_eV": "How far joining raises the film's levels against the substrate's, from where a common vacuum level puts them."}, "search": ["the learned potential PET-MAD, with D3's dispersion, relaxed 32 placings, and has a work of separation of 0.23 J/m² for this one", "ZrSe₃ ends, before relaxing and in one cell of its face, in Se₂, Zr at 1.7 Å, Se at 2.6 Å", "LiI ends, before relaxing and in one cell of its face, in LiI, LiI at 3.0 Å"], "other_endings": [], "bonding": "shortest distance across 3.73 Å (Li–Se, the film's atom first); contacts within 1.17 times their covalent radii and 0.7 Å of both atoms' shortest: none", "structure": {"cell_A": [[-7.522, 5.418, 0.0], [-3.761, -10.835, 0.0], [0.0, 0.0, 60.48]], "symbols": "Se Se Zr Se Se Zr Se Se Se Se Zr Se Se Zr Se Se Se Se Zr Se Se Zr Se Se Se Se Zr Se Se Zr Se Se Se Se Zr Se Se Zr Se Se Se Se Zr Se Se Zr Se Se Se Se Zr Se Se Zr Se Se Se Se Zr Se Se Zr Se Se Se Se Zr Se Se Zr Se Se Se Se Zr Se Se Zr Se Se Se Se Zr Se Se Zr Se Se Se Se Zr Se Se Zr Se Se Se Se Zr Se Se Zr Se Se Se Se Zr Se Se Zr Se Se Se Se Zr Se Se Zr Se Se Li I Li I Li I Li I Li I Li I Li I Li I Li I Li I Li I Li I Li I Li I Li I Li I Li I Li I Li I Li I Li I Li I Li I Li I Li I Li I Li I Li I Li I Li I Li I Li I Li I Li I Li I Li I Li I Li I Li I Li I Li I Li I", "substrate_atoms": 120, "positions_from_the_learned_potential_A": [[-6.58, -0.19, 6.76], [-6.59, -3.26, 6.78], [-4.7, -4.44, 8.4], [-4.7, -1.73, 9.39], [-6.58, -4.44, 10.39], [-6.58, -1.73, 11.37], [-4.7, -2.93, 12.98], [-4.7, -0.57, 13.03], [-6.58, -4.36, 16.21], [-6.58, -2.01, 16.27], [-4.7, -3.21, 17.87], [-4.7, -0.49, 18.85], [-6.58, -3.21, 19.86], [-6.58, -0.5, 20.84], [-4.7, -1.69, 22.44], [-4.7, -4.76, 22.5], [-6.58, -3.13, 25.68], [-6.58, -0.77, 25.73], [-4.7, -1.97, 27.34], [-4.7, -4.68, 28.3], [-6.57, -1.97, 29.32], [-6.58, -4.68, 30.28], [-4.67, -0.43, 31.96], [-4.69, -3.56, 31.97], [-10.34, -5.6, 6.76], [-6.59, 2.16, 6.78], [-4.7, 0.98, 8.4], [-8.46, -7.15, 9.39], [-6.58, 0.98, 10.39], [-6.58, 3.69, 11.37], [-4.7, 2.49, 12.98], [-8.46, -5.99, 13.03], [-6.58, 1.06, 16.21], [-6.58, 3.41, 16.27], [-4.7, 2.21, 17.87], [-8.46, -5.91, 18.85], [-6.58, 2.21, 19.86], [-10.34, -5.91, 20.84], [-8.46, -7.11, 22.44], [-4.7, 0.66, 22.5], [-6.58, 2.29, 25.68], [-6.58, 4.64, 25.73], [-8.46, -7.39, 27.34], [-4.7, 0.74, 28.33], [-6.58, 3.44, 29.32], [-6.58, 0.72, 30.31], [-8.46, -5.82, 31.95], [-4.73, 1.91, 31.93], [-2.82, -0.19, 6.76], [-2.83, -3.26, 6.78], [-8.47, 0.98, 8.4], [-0.94, -1.73, 9.39], [-2.82, -4.44, 10.39], [-2.82, -1.73, 11.37], [-8.46, 2.49, 12.98], [-0.94, -0.57, 13.03], [-2.82, -4.36, 16.21], [-2.82, -2.01, 16.27], [-8.46, 2.21, 17.87], [-0.94, -0.49, 18.85], [-2.82, -3.21, 19.86], [-2.82, -0.5, 20.84], [-0.94, -1.69, 22.44], [-8.46, 0.66, 22.5], [-2.82, -3.13, 25.68], [-2.82, -0.77, 25.73], [-0.94, -1.97, 27.34], [-8.45, 0.74, 28.32], [-2.82, -1.97, 29.32], [-2.82, -4.7, 30.29], [-0.91, -0.47, 31.86], [-8.49, 1.92, 31.9], [-6.58, -5.6, 6.76], [-6.59, -8.68, 6.78], [-4.7, -9.86, 8.4], [-4.7, -7.15, 9.39], [-2.82, 0.98, 10.39], [-6.58, -7.15, 11.37], [-4.7, -8.35, 12.98], [-4.7, -5.99, 13.03], [-2.82, 1.06, 16.21], [-6.58, -7.43, 16.27], [-4.7, -8.62, 17.87], [-4.7, -5.91, 18.85], [-6.58, -8.63, 19.86], [-6.58, -5.91, 20.84], [-4.7, -7.11, 22.44], [-0.94, 0.66, 22.5], [-6.58, -8.55, 25.68], [-6.58, -6.19, 25.73], [-4.7, -7.39, 27.34], [-4.7, -10.09, 28.33], [-6.58, -7.39, 29.32], [-2.82, 0.75, 30.32], [-4.72, -5.9, 31.85], [-4.7, -8.96, 32.04], [-2.82, -5.6, 6.76], [-10.35, -3.26, 6.78], [-8.47, -4.44, 8.4], [-8.46, -1.73, 9.39], [-10.34, -4.44, 10.39], [-2.82, -7.15, 11.37], [-8.46, -2.93, 12.98], [-8.46, -0.57, 13.03], [-10.34, -4.36, 16.21], [-2.82, -7.43, 16.27], [-8.46, -3.21, 17.87], [-8.46, -0.49, 18.85], [-10.34, -3.21, 19.86], [-2.82, -5.91, 20.84], [-8.46, -1.69, 22.44], [-8.46, -4.76, 22.5], [-10.34, -3.13, 25.68], [-2.82, -6.19, 25.73], [-8.46, -1.97, 27.34], [-8.47, -4.68, 28.31], [-2.82, -7.39, 29.32], [-10.33, -4.67, 30.3], [-8.47, -0.43, 31.99], [-8.44, -3.48, 31.88], [-6.61, 4.14, 53.42], [-1.91, -0.37, 53.72], [-1.92, -0.38, 50.78], [-6.63, 4.13, 50.61], [-6.62, 4.14, 47.65], [-1.92, -0.38, 47.65], [-1.92, -0.38, 44.6], [-6.62, 4.14, 44.6], [-6.62, 4.14, 41.56], [-1.92, -0.38, 41.56], [-1.93, -0.37, 38.47], [-6.62, 4.14, 38.59], [-6.6, 4.14, 35.75], [-1.97, -0.4, 35.53], [-8.49, -1.27, 53.42], [-3.79, -5.79, 53.72], [-3.8, -5.8, 50.78], [-8.51, -1.29, 50.61], [-8.5, -1.28, 47.65], [-3.8, -5.79, 47.65], [-3.8, -5.79, 44.6], [-8.5, -1.28, 44.6], [-8.5, -1.28, 41.56], [-3.8, -5.79, 41.56], [-3.79, -5.8, 38.46], [-8.5, -1.28, 38.58], [-8.5, -1.26, 35.71], [-3.75, -5.77, 35.53], [-2.85, -3.08, 53.42], [-5.67, -2.18, 53.72], [-5.68, -2.19, 50.78], [-2.87, -3.09, 50.61], [-2.86, -3.08, 47.65], [-5.68, -2.18, 47.65], [-5.68, -2.18, 44.6], [-2.86, -3.08, 44.6], [-2.86, -3.08, 41.56], [-5.68, -2.18, 41.56], [-5.69, -2.17, 38.46], [-2.86, -3.08, 38.58], [-2.85, -3.08, 35.74], [-5.73, -2.19, 35.49], [-4.73, 0.53, 53.42], [-7.55, 1.43, 53.72], [-7.56, 1.42, 50.78], [-4.75, 0.52, 50.61], [-4.74, 0.53, 47.65], [-7.56, 1.43, 47.65], [-7.56, 1.43, 44.6], [-4.74, 0.53, 44.6], [-4.74, 0.53, 41.56], [-7.56, 1.43, 41.56], [-7.56, 1.44, 38.48], [-4.74, 0.53, 38.58], [-4.73, 0.52, 35.73], [-7.51, 1.46, 35.56], [-4.73, -8.5, 53.42], [-7.55, -7.6, 53.72], [-7.56, -7.6, 50.78], [-4.75, -8.51, 50.61], [-4.74, -8.5, 47.65], [-7.56, -7.6, 47.65], [-7.56, -7.6, 44.6], [-4.74, -8.5, 44.6], [-4.74, -8.5, 41.56], [-7.56, -7.6, 41.56], [-7.55, -7.59, 38.46], [-4.75, -8.5, 38.57], [-4.73, -8.51, 35.69], [-7.51, -7.58, 35.5], [-6.61, -4.89, 53.42], [-9.43, -3.98, 53.72], [-9.44, -3.99, 50.78], [-6.63, -4.9, 50.61], [-6.62, -4.89, 47.65], [-9.44, -3.99, 47.65], [-9.44, -3.99, 44.6], [-6.62, -4.89, 44.6], [-6.62, -4.89, 41.56], [-9.44, -3.99, 41.56], [-9.45, -3.98, 38.47], [-6.62, -4.89, 38.58], [-6.62, -4.88, 35.74], [-9.48, -4.0, 35.54]], "relaxed_positions_A": [[-6.58, -0.19, 6.76], [-6.59, -3.26, 6.78], [-4.7, -4.44, 8.4], [-4.7, -1.73, 9.39], [-6.58, -4.44, 10.39], [-6.58, -1.73, 11.37], [-4.7, -2.93, 12.98], [-4.7, -0.57, 13.03], [-6.58, -4.36, 16.21], [-6.58, -2.01, 16.27], [-4.7, -3.21, 17.87], [-4.7, -0.49, 18.85], [-6.58, -3.21, 19.86], [-6.58, -0.5, 20.84], [-4.7, -1.69, 22.44], [-4.7, -4.76, 22.5], [-6.58, -3.13, 25.68], [-6.58, -0.77, 25.73], [-4.7, -1.97, 27.34], [-4.7, -4.68, 28.29], [-6.58, -1.97, 29.32], [-6.58, -4.68, 30.27], [-4.69, -0.43, 31.95], [-4.69, -3.55, 31.94], [-10.34, -5.6, 6.76], [-6.59, 2.16, 6.78], [-4.7, 0.98, 8.4], [-8.46, -7.15, 9.39], [-6.58, 0.98, 10.39], [-6.58, 3.69, 11.37], [-4.7, 2.49, 12.98], [-8.46, -5.99, 13.03], [-6.58, 1.06, 16.21], [-6.58, 3.41, 16.27], [-4.7, 2.21, 17.87], [-8.46, -5.91, 18.85], [-6.58, 2.21, 19.86], [-10.34, -5.91, 20.84], [-8.46, -7.11, 22.44], [-4.7, 0.66, 22.5], [-6.58, 2.29, 25.68], [-6.58, 4.64, 25.73], [-8.46, -7.39, 27.34], [-4.7, 0.74, 28.32], [-6.58, 3.44, 29.32], [-6.59, 0.73, 30.3], [-8.47, -5.82, 31.94], [-4.72, 1.92, 31.91], [-2.82, -0.19, 6.76], [-2.83, -3.26, 6.78], [-8.47, 0.98, 8.4], [-0.94, -1.73, 9.39], [-2.82, -4.44, 10.39], [-2.82, -1.73, 11.37], [-8.46, 2.49, 12.98], [-0.94, -0.57, 13.03], [-2.82, -4.36, 16.21], [-2.82, -2.01, 16.27], [-8.46, 2.21, 17.87], [-0.94, -0.49, 18.85], [-2.82, -3.21, 19.86], [-2.82, -0.5, 20.84], [-0.94, -1.69, 22.44], [-8.46, 0.66, 22.5], [-2.82, -3.13, 25.68], [-2.82, -0.77, 25.73], [-0.94, -1.97, 27.34], [-8.46, 0.74, 28.3], [-2.83, -1.97, 29.32], [-2.82, -4.69, 30.28], [-0.91, -0.46, 31.86], [-8.48, 1.92, 31.89], [-6.58, -5.6, 6.76], [-6.59, -8.68, 6.78], [-4.7, -9.86, 8.4], [-4.7, -7.15, 9.39], [-2.82, 0.98, 10.39], [-6.58, -7.15, 11.37], [-4.7, -8.35, 12.98], [-4.7, -5.99, 13.03], [-2.82, 1.06, 16.21], [-6.58, -7.43, 16.27], [-4.7, -8.62, 17.87], [-4.7, -5.91, 18.85], [-6.58, -8.63, 19.86], [-6.58, -5.91, 20.84], [-4.7, -7.11, 22.44], [-0.94, 0.66, 22.5], [-6.58, -8.55, 25.68], [-6.58, -6.19, 25.73], [-4.7, -7.39, 27.34], [-4.7, -10.09, 28.31], [-6.58, -7.39, 29.32], [-2.82, 0.74, 30.3], [-4.72, -5.89, 31.84], [-4.7, -8.95, 32.01], [-2.82, -5.6, 6.76], [-10.35, -3.26, 6.78], [-8.47, -4.44, 8.4], [-8.46, -1.73, 9.39], [-10.34, -4.44, 10.39], [-2.82, -7.15, 11.37], [-8.46, -2.93, 12.98], [-8.46, -0.57, 13.03], [-10.34, -4.36, 16.21], [-2.82, -7.43, 16.27], [-8.46, -3.21, 17.87], [-8.46, -0.49, 18.85], [-10.34, -3.21, 19.86], [-2.82, -5.91, 20.84], [-8.46, -1.69, 22.44], [-8.46, -4.76, 22.5], [-10.34, -3.13, 25.68], [-2.82, -6.19, 25.73], [-8.46, -1.97, 27.34], [-8.47, -4.68, 28.29], [-2.82, -7.39, 29.32], [-10.34, -4.67, 30.29], [-8.47, -0.43, 31.98], [-8.44, -3.47, 31.86], [-6.61, 4.15, 53.49], [-1.91, -0.37, 53.79], [-1.92, -0.38, 50.85], [-6.62, 4.13, 50.68], [-6.62, 4.14, 47.72], [-1.92, -0.37, 47.72], [-1.92, -0.37, 44.67], [-6.62, 4.14, 44.67], [-6.62, 4.14, 41.63], [-1.92, -0.37, 41.63], [-1.93, -0.37, 38.49], [-6.62, 4.15, 38.62], [-6.6, 4.14, 35.78], [-1.97, -0.4, 35.51], [-8.49, -1.27, 53.49], [-3.79, -5.79, 53.79], [-3.8, -5.8, 50.85], [-8.5, -1.28, 50.68], [-8.5, -1.27, 47.72], [-3.8, -5.79, 47.72], [-3.8, -5.79, 44.67], [-8.5, -1.27, 44.67], [-8.5, -1.27, 41.63], [-3.8, -5.79, 41.63], [-3.79, -5.79, 38.48], [-8.5, -1.27, 38.6], [-8.49, -1.26, 35.73], [-3.75, -5.77, 35.51], [-2.85, -3.08, 53.49], [-5.67, -2.18, 53.79], [-5.68, -2.18, 50.85], [-2.86, -3.09, 50.68], [-2.86, -3.08, 47.72], [-5.68, -2.18, 47.72], [-5.68, -2.18, 44.67], [-2.86, -3.08, 44.67], [-2.86, -3.08, 41.63], [-5.68, -2.18, 41.63], [-5.69, -2.17, 38.48], [-2.86, -3.08, 38.61], [-2.86, -3.08, 35.77], [-5.74, -2.19, 35.49], [-4.73, 0.53, 53.49], [-7.55, 1.44, 53.79], [-7.56, 1.43, 50.85], [-4.74, 0.52, 50.68], [-4.74, 0.53, 47.72], [-7.56, 1.43, 47.72], [-7.56, 1.43, 44.67], [-4.74, 0.53, 44.67], [-4.74, 0.53, 41.63], [-7.56, 1.43, 41.63], [-7.55, 1.44, 38.5], [-4.74, 0.53, 38.61], [-4.73, 0.53, 35.76], [-7.5, 1.46, 35.53], [-4.73, -8.5, 53.49], [-7.55, -7.59, 53.79], [-7.56, -7.6, 50.85], [-4.74, -8.51, 50.68], [-4.74, -8.5, 47.72], [-7.56, -7.6, 47.72], [-7.56, -7.6, 44.67], [-4.74, -8.5, 44.67], [-4.74, -8.5, 41.63], [-7.56, -7.6, 41.63], [-7.55, -7.6, 38.48], [-4.74, -8.5, 38.6], [-4.74, -8.51, 35.71], [-7.51, -7.57, 35.49], [-6.61, -4.88, 53.49], [-9.43, -3.98, 53.79], [-9.44, -3.99, 50.85], [-6.62, -4.89, 50.68], [-6.62, -4.89, 47.72], [-9.44, -3.98, 47.72], [-9.44, -3.98, 44.67], [-6.62, -4.89, 44.67], [-6.62, -4.89, 41.63], [-9.44, -3.98, 41.63], [-9.45, -3.98, 38.49], [-6.62, -4.89, 38.61], [-6.62, -4.88, 35.78], [-9.49, -4.0, 35.52]], "largest_force_eV_per_A": 0.018}, "run_times": ["structure search with the learned potential PET-MAD and D3 (204 atoms): 226 s on 16 vCPUs (AMD EPYC).", "r²SCAN+rVV10 potentials and edges of a bulk crystal in our DFT code, 2 runs (2 to 8 atoms): 4 to 10 s each on 16 vCPUs (AMD EPYC).", "HSE06 band edges of a bulk crystal in our DFT code, 2 runs (2 to 8 atoms): 6 to 9 s each on 16 vCPUs (AMD EPYC).", "r²SCAN+rVV10 relaxation of a slab in our DFT code, 3 runs (84 to 204 atoms): 46 to 680 s each on 16 vCPUs (Intel Xeon).", "r²SCAN+rVV10 single point of a slab in our DFT code, 3 runs (84 to 204 atoms): 82 to 545 s each on 16 vCPUs (AMD EPYC, Intel Xeon)."]}